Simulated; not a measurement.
{"material": "amorphous As₅₉S₄₁", "family": "chalcogenide glasses", "design": {"Ge": 0, "As": 59, "Sb": 0, "Si": 0, "Ga": 0, "chalcogens": {"S": 100}}, "nominal_atomic_percent": {"As": 59, "S": 41.0}, "method": "One small cell of this glass, which a learned potential quenched from the melt. r²SCAN-D3 in the DFT code relaxed the atoms without spin, in a cell whose volume the potential had set, and HSE06 was run on the result. A gap lies between a cell's highest filled and lowest empty levels at Γ. The gap without tail states leaves about four orbitals per hundred atoms out of each band. The formation energy is from the elements' crystals, with no correction. The quench is many orders of magnitude faster than any real melt's, and the glass has no hydrogen or pores, so a deposited film may be denser or lighter. This composition may crystallise or unmix when it is really melted. In tests r²SCAN-D3 lowered the potential's resting cells by 20 to 75 meV/atom, so the potential's structures are approximate.", "check_against_measurements": "None of these values has been checked against measurements.", "atoms_in_the_cell": {"As": 48, "S": 33}, "shows_crystalline_order": false, "formation_energy_ev_per_atom": 0.004, "r2scan_gap_ev": 0.947, "r2scan_gap_without_tail_states_ev": 1.672, "hse06_gap_ev": 1.33, "hse06_gap_without_tail_states_ev": 2.141, "relaxation": {"converged": true, "steps": 19, "energy_change_ev": -1.885, "largest_force_left_ev_per_angstrom": 0.042}, "structure_from_the_learned_potential": {"cubic_cell_side_angstrom": 13.072, "positions_angstrom": {"As": [[11.352, 0.598, 1.371], [12.664, 5.777, 10.32], [2.461, 1.278, 10.745], [9.687, 10.203, 8.169], [10.584, 4.581, 5.15], [2.663, 8.209, 6.976], [3.568, 5.08, 2.651], [9.146, 3.311, 2.114], [8.651, 4.956, 12.009], [2.762, 4.647, 11.558], [0.604, 10.119, 2.241], [10.589, 1.978, 10.247], [9.825, 2.39, 4.346], [12.437, 7.439, 8.418], [4.508, 8.062, 1.841], [4.787, 6.858, 3.969], [6.083, 11.68, 0.779], [8.038, 7.947, 5.129], [5.801, 9.713, 12.398], [8.81, 2.057, 7.56], [5.773, 6.3, 0.1], [1.97, 0.416, 4.921], [11.76, 9.601, 9.516], [0.671, 2.279, 3.794], [2.129, 5.813, 7.627], [8.449, 9.06, 2.934], [3.287, 9.448, 12.119], [8.496, 5.64, 4.253], [3.501, 12.113, 1.253], [8.13, 6.492, 0.87], [12.374, 8.077, 4.848], [11.685, 0.884, 3.853], [0.42, 3.326, 6.023], [4.476, 11.319, 9.495], [12.124, 5.09, 3.226], [9.666, 11.095, 3.746], [10.2, 8.521, 6.237], [2.648, 8.035, 4.535], [5.289, 1.284, 5.77], [10.246, 11.436, 1.299], [9.527, 7.098, 10.972], [12.259, 12.763, 8.119], [3.117, 10.871, 6.469], [1.365, 1.644, 12.97], [6.434, 10.558, 2.993], [3.694, 1.512, 0.784], [6.742, 4.574, 5.717], [2.138, 1.767, 7.046]], "S": [[10.341, 12.04, 7.072], [3.966, 0.828, 3.965], [9.253, 1.362, 0.98], [0.217, 10.75, 8.357], [1.201, 3.896, 13.055], [4.047, 2.92, 6.71], [11.128, 4.165, 1.418], [7.966, 4.169, 7.611], [6.654, 2.637, 4.54], [6.449, 10.782, 10.508], [1.654, 6.525, 10.896], [11.524, 12.968, 10.266], [8.438, 1.49, 9.724], [4.495, 1.559, 11.735], [1.058, 12.287, 2.194], [2.696, 11.62, 12.272], [11.414, 7.258, 2.972], [10.394, 6.808, 7.705], [8.659, 8.306, 12.684], [11.587, 6.957, 11.908], [3.37, 9.372, 9.874], [10.955, 2.653, 8.102], [5.174, 10.845, 7.358], [7.692, 12.236, 3.874], [6.573, 5.106, 11.245], [11.919, 10.033, 0.781], [3.519, 10.148, 4.372], [2.697, 6.749, 1.354], [4.205, 6.666, 7.503], [2.117, 3.34, 9.832], [5.347, 4.458, 1.355], [1.664, 5.168, 5.492], [12.651, 10.244, 4.296]]}}, "structure_relaxed_by_dft": {"cubic_cell_side_angstrom": 13.072, "positions_angstrom": {"As": [[11.515, 0.58, 1.52], [12.55, 5.873, 10.2], [2.206, 1.314, 10.964], [9.583, 10.136, 7.982], [10.357, 4.561, 5.091], [2.471, 7.904, 6.727], [3.811, 5.043, 2.376], [9.218, 3.375, 1.852], [8.893, 5.282, 11.439], [2.675, 4.683, 11.397], [0.529, 10.324, 2.18], [10.539, 2.045, 10.234], [9.571, 2.45, 4.173], [12.324, 7.588, 8.328], [4.139, 8.366, 1.954], [4.796, 6.865, 3.801], [6.214, 11.679, 0.698], [7.928, 7.92, 5.036], [5.817, 9.584, 12.564], [8.713, 1.998, 7.56], [6.149, 6.271, 0.018], [1.824, 0.255, 5.073], [11.539, 9.689, 9.471], [0.742, 2.251, 3.993], [2.872, 5.667, 7.779], [8.314, 9.035, 2.839], [3.307, 9.533, 12.154], [8.293, 5.62, 4.153], [3.781, 12.177, 1.272], [8.581, 6.392, 0.622], [12.365, 8.092, 4.779], [11.568, 1.006, 3.999], [0.725, 3.357, 6.283], [4.835, 11.124, 9.562], [12.099, 5.086, 3.351], [9.6, 10.995, 3.739], [10.125, 8.478, 6.101], [2.636, 8.02, 3.972], [5.402, 1.378, 5.898], [10.199, 11.57, 1.358], [9.668, 7.598, 10.884], [12.151, 12.802, 7.989], [3.047, 10.462, 6.84], [1.403, 1.878, 0.275], [6.366, 10.645, 2.989], [3.839, 1.594, 0.844], [6.597, 4.792, 5.822], [1.938, 1.354, 7.309]], "S": [[10.125, 12.092, 7.112], [4.01, 0.328, 4.47], [9.317, 1.452, 0.83], [0.039, 10.818, 8.249], [1.369, 4.114, 0.117], [4.051, 2.035, 7.58], [11.38, 4.095, 1.507], [7.503, 3.925, 7.696], [5.788, 3.14, 4.498], [6.598, 10.067, 10.479], [1.566, 6.557, 10.72], [11.684, 0.047, 10.179], [8.385, 1.491, 9.773], [4.327, 1.777, 11.708], [0.725, 12.49, 2.234], [2.824, 11.715, 12.375], [11.475, 7.264, 2.904], [10.348, 6.782, 7.556], [8.866, 8.483, 12.765], [11.628, 7.02, 11.889], [3.304, 9.467, 9.938], [10.835, 2.747, 8.071], [5.238, 10.505, 7.379], [7.706, 12.259, 3.9], [6.664, 5.317, 11.086], [11.766, 10.051, 0.887], [3.325, 10.116, 4.628], [2.967, 6.657, 1.002], [4.485, 7.071, 7.091], [1.664, 3.25, 9.957], [5.729, 4.445, 1.278], [2.468, 4.673, 5.745], [12.639, 10.235, 4.296]]}}, "run_times": ["a learned potential's quench at 0.5 K/ps in LAMMPS, 4 melts to a run, 4 runs (400 atoms): 6,745 to 6,798 s each on 4 vCPUs (AMD EPYC).", "a learned potential's quench of 6 small cells in LAMMPS (81 atoms): 228 s on 4 vCPUs (AMD EPYC).", "r²SCAN-D3 relaxation, 6 runs (78 to 81 atoms): 193 to 311 s each on 16 vCPUs (AMD EPYC, Intel Xeon).", "r²SCAN-D3 single point, 6 runs (78 to 81 atoms): 12 to 17 s each on 16 vCPUs (AMD EPYC, Intel Xeon).", "HSE06 single point, 6 runs (78 to 81 atoms): 32 to 64 s each on 16 vCPUs (AMD EPYC)."]}